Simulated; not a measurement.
{"material": "P3₁21 Te(10-10) on R-3m Al₄C₃(0001)", "family": "junctions of semiconductors and insulators", "design": {"substrate": "Al4C3", "film": "Te", "fit": 1}, "method": "One abrupt interface between two stoichiometric slabs in vacuum, at 0 K, with the film strained to the substrate. Indices are on the axes of each space group's standard setting. Each crystal was relaxed beforehand in r²SCAN+rVV10 in VASP. The learned potential PET-MAD ranked its faces and endings, and with D3 chose the arrangement, and but for magnetic metals and some other magnets set the film's thinning and inner displacements and each slab's far face, which DFT holds as they are. r²SCAN+rVV10 in our DFT code (PAW, 480 eV, dipole correction) relaxed up to 6 Å on each side of the interface, and the same atoms of each slab alone, for up to three pairs of endings. The values are those of the pair with the highest work of separation less the cost of its two cuts, which is the potential's less what the bare slabs gain in DFT. Band edges are those of the unstrained bulk crystals in HSE06, plus any spin–orbit shift from r²SCAN in VASP, lined up by the atoms' potentials in each slab's middle, and followed to the interface along any field there.", "check_against_measurements": {"summary": "The valence offsets were compared with published measurements on 103 pairs, whatever face was measured, and the conduction offsets on 40, many of them derived from measured gaps. They were 0.91 and 0.93 eV off (root mean square). Half of the valence offsets were within 0.38 eV, but 19 missed by over 1 eV, and the worst by 3.9 eV. Sorted afterwards, those with a face that is said to be made neutral by a partly filled plane, or with a warning of a field, did no better than predicting no change, and those with a gap of over 6 eV were about 1.2 eV off. The work and the dipole are unchecked. About a fifth of the library was added after this comparison: most of its magnets, ordered alloys and semimetals, every crystal of over 24 atoms, and those with Pr, Nd or a noble gas.", "properties": {"valence offset": {"bar": "missed, with a mean error in a change of 0.92 eV, against a bar of 0.35 and 1.76 for predicting no change", "least_change_taken_as_resolved": "0.95 eV"}, "conduction offset": {"bar": "missed, with a mean error in a change of 0.70 eV, against a bar of 0.35 and 1.42 for predicting no change", "least_change_taken_as_resolved": "0.95 eV"}}}, "known_limit": "Our DFT code often warns that a k-mesh, which is shifted off Γ, lacks the crystal's symmetry. For 107 bulk crystals with that warning, the HSE06 gaps were within 0.1 eV of VASP's. Its effect on the slabs is untested.", "warnings": ["Nothing tests how far the two crystals would react in time, or whether this interface could be grown. Other faces, endings or oxygen contents can give very different values."], "caution": "Some of these results are doubtful; see the notes after them.", "substrate": {"formula": "Al4C3", "space_group": "R-3m", "lattice_lengths_A": [3.33, 3.33, 24.898], "face": "(0001)", "cells_in_the_ending": 1, "outer_planes_before_relaxing": "Al, C at 0.3 Å, Al at 2.2 Å", "on_the_relaxed_bare_face": "each element's outermost atom lies at a depth of 0.0 Å for Al and 0.2 Å for C", "hse06_gap_eV": 2.14, "r2scan_rvv10_gap_without_spin_orbit_coupling_eV": 1.67, "spin_orbit_coupling_included": false, "bare_ionisation_energy_eV": 4.65, "bare_electron_affinity_eV": 2.51}, "film": {"formula": "Te", "space_group": "P3_121", "lattice_lengths_A": [4.467, 4.467, 5.95], "face": "(10-10)", "cells_in_the_ending": 1, "outer_planes_before_relaxing": "Te, Te at 1.0 Å, Te at 2.1 Å", "note": "The lattice lengths are the unstrained crystal's, and the bare levels the strained film's.", "hse06_gap_eV": 0.41, "r2scan_rvv10_gap_without_spin_orbit_coupling_eV": 0.34, "spin_orbit_coupling_included": true, "bare_ionisation_energy_eV": 4.64, "bare_electron_affinity_eV": 4.23}, "fit": "3 cells of Te(10-10) on 8 of Al₄C₃(0001), with [0001] along [10-10], in 76.8 Å² and 222 atoms; the film is strained by −0.6% and −3.1% in the plane and +3.2% along its normal", "values": {"valence_offset_eV": 0.17, "conduction_offset_eV": -1.57, "work_of_separation_J_per_m2": 0.42, "shortest_distance_across_A": 2.89, "interface_dipole_eV": 0.16, "alignment": "straddling (type I), with the lower conduction edge in Te and the higher valence edge in Te"}, "standard_errors": {"valence_offset_eV": 0.2, "conduction_offset_eV": 0.2, "interface_dipole_eV": 0.2}, "definitions": {"valence_offset_eV": "The film's valence edge less the substrate's.", "conduction_offset_eV": "The film's conduction edge less the substrate's.", "work_of_separation_J_per_m2": "The energy to part the interface into two relaxed slabs, with the film still strained.", "shortest_distance_across_A": "The shortest distance between an atom of the substrate and one of the film.", "interface_dipole_eV": "How far joining raises the film's levels against the substrate's, from where a common vacuum level puts them.", "standard_errors": "Rough allowances for tied endings, a field in a slab, charge in r²SCAN's bands or a semimetal's gap on the k-mesh. They aren't statistical, and leave out the method's own error."}, "search": ["the learned potential PET-MAD, with D3's dispersion, relaxed 32 placings, and has a work of separation of 0.43 J/m² for this one", "Al₄C₃ ends, before relaxing and in one cell of its face, in Al, C at 0.3 Å, Al at 2.2 Å", "Te ends, before relaxing and in one cell of its face, in Te, Te at 1.0 Å, Te at 2.1 Å", "Te is chiral, and the search may have laid it in either hand"], "other_endings": [], "bonding": "shortest distance across 2.89 Å (Te–Al, the film's atom first); contacts within 1.17 times their covalent radii and 0.7 Å of both atoms' shortest: Te–Al 3.9 per nm² at 2.89–3.02 Å", "structure": {"cell_A": [[0.0, 5.768, 0.0], [-13.322, 0.0, 0.0], [0.0, 0.0, 61.44]], "symbols": "Al C Al C Al C Al Al C Al C Al C Al Al C Al C Al C Al Al C Al C Al C Al Al C Al C Al C Al Al C Al C Al C Al Al C Al C Al C Al Al C Al C Al C Al Al C Al C Al C Al Al C Al C Al C Al Al C Al C Al C Al Al C Al C Al C Al Al C Al C Al C Al Al C Al C Al C Al Al C Al C Al C Al Al C Al C Al C Al Al C Al C Al C Al Al C Al C Al C Al Al C Al C Al C Al Al C Al C Al C Al Al C Al C Al C Al Al C Al C Al C Al Al C Al C Al C Al Al C Al C Al C Al Te Te Te Te Te Te Te Te Te Te Te Te Te Te Te Te Te Te Te Te Te Te Te Te Te Te Te Te Te Te Te Te Te Te Te Te Te Te Te Te Te Te Te Te Te Te Te Te Te Te Te Te Te Te", "substrate_atoms": 168, "positions_from_the_learned_potential_A": [[-9.99, 1.92, 6.77], [-9.99, 5.76, 7.01], [-9.99, 5.76, 8.95], [-9.99, 1.92, 9.96], [-8.32, 0.96, 10.94], [-8.33, 0.96, 12.85], [-9.99, 1.92, 13.19], [-8.33, 0.96, 15.0], [-9.99, 1.92, 15.34], [-9.99, 1.92, 17.25], [-8.33, 0.96, 18.24], [-8.33, 2.88, 19.24], [-8.33, 2.88, 21.15], [-8.33, 0.96, 21.49], [-6.66, 0.0, 23.3], [-8.33, 0.96, 23.64], [-8.32, 0.97, 25.56], [-9.99, 0.01, 26.54], [-9.99, 1.92, 27.55], [-10.0, 1.94, 29.49], [-11.67, 2.91, 29.73], [-11.66, 4.8, 6.77], [-11.66, 2.88, 7.01], [-11.65, 2.88, 8.95], [-11.66, 4.8, 9.96], [-9.99, 3.84, 10.94], [-9.99, 3.85, 12.85], [-11.66, 4.81, 13.19], [-9.99, 3.85, 15.0], [-11.66, 4.81, 15.34], [-11.66, 4.81, 17.25], [-9.99, 3.85, 18.24], [-9.99, 5.77, 19.24], [-9.99, 5.77, 21.15], [-9.99, 3.85, 21.49], [-8.33, 2.88, 23.3], [-9.99, 3.85, 23.64], [-9.99, 3.85, 25.56], [-11.66, 2.89, 26.54], [-11.66, 4.82, 27.56], [-11.66, 4.83, 29.49], [-0.01, 5.77, 29.8], [-6.66, 1.92, 6.77], [-6.66, 5.76, 7.01], [-6.66, 5.76, 8.95], [-6.66, 1.92, 9.96], [-4.99, 0.96, 10.94], [-5.0, 0.96, 12.85], [-6.66, 1.92, 13.19], [-5.0, 0.96, 15.0], [-6.66, 1.92, 15.34], [-6.66, 1.92, 17.25], [-5.0, 0.96, 18.24], [-5.0, 2.88, 19.24], [-5.0, 2.88, 21.15], [-5.0, 0.96, 21.49], [-3.33, 0.0, 23.3], [-5.0, 0.96, 23.64], [-5.0, 0.97, 25.55], [-6.66, 0.01, 26.53], [-6.66, 1.93, 27.56], [-6.66, 1.94, 29.5], [-8.33, 2.91, 29.76], [-8.33, 4.8, 6.77], [-8.33, 2.88, 7.01], [-8.32, 2.88, 8.95], [-8.33, 4.8, 9.96], [-6.66, 3.84, 10.94], [-6.66, 3.85, 12.85], [-8.33, 4.81, 13.19], [-6.66, 3.85, 15.0], [-8.33, 4.81, 15.34], [-8.33, 4.81, 17.25], [-6.66, 3.85, 18.24], [-6.66, 5.77, 19.24], [-6.66, 5.77, 21.15], [-6.66, 3.85, 21.49], [-5.0, 2.88, 23.3], [-6.66, 3.85, 23.64], [-6.67, 3.84, 25.55], [-8.33, 2.89, 26.54], [-8.32, 4.82, 27.55], [-8.32, 4.82, 29.48], [-9.98, 0.0, 29.8], [-3.33, 1.92, 6.77], [-3.33, 5.76, 7.01], [-3.33, 5.76, 8.95], [-3.33, 1.92, 9.96], [-1.66, 0.96, 10.94], [-1.67, 0.96, 12.85], [-3.33, 1.92, 13.19], [-1.67, 0.96, 15.0], [-3.33, 1.92, 15.34], [-3.33, 1.92, 17.25], [-1.67, 0.96, 18.24], [-1.67, 2.88, 19.24], [-1.67, 2.88, 21.15], [-1.67, 0.96, 21.49], [-0.0, 0.0, 23.3], [-1.67, 0.96, 23.64], [-1.67, 0.97, 25.55], [-3.33, 0.01, 26.52], [-3.34, 1.93, 27.52], [-3.34, 1.92, 29.46], [-4.98, 2.9, 29.78], [-5.0, 4.8, 6.77], [-5.0, 2.88, 7.01], [-4.99, 2.88, 8.95], [-5.0, 4.8, 9.96], [-3.33, 3.84, 10.94], [-3.33, 3.85, 12.85], [-5.0, 4.81, 13.19], [-3.33, 3.85, 15.0], [-5.0, 4.81, 15.34], [-5.0, 4.81, 17.25], [-3.33, 3.85, 18.24], [-3.33, 5.77, 19.24], [-3.33, 5.77, 21.15], [-3.33, 3.85, 21.49], [-1.67, 2.88, 23.3], [-3.33, 3.85, 23.64], [-3.33, 3.85, 25.55], [-5.0, 2.88, 26.52], [-5.0, 4.8, 27.53], [-4.99, 4.8, 29.45], [-6.64, 0.0, 29.77], [-0.0, 1.92, 6.77], [-0.0, 5.76, 7.01], [-13.32, 5.76, 8.95], [-0.0, 1.92, 9.96], [-11.66, 0.96, 10.94], [-11.66, 0.96, 12.85], [-0.0, 1.92, 13.19], [-11.66, 0.96, 15.0], [-13.32, 1.92, 15.34], [-13.32, 1.92, 17.25], [-11.66, 0.96, 18.24], [-11.66, 2.88, 19.24], [-11.66, 2.88, 21.15], [-11.66, 0.96, 21.49], [-9.99, 0.0, 23.3], [-11.66, 0.96, 23.64], [-11.65, 0.97, 25.55], [-13.32, 0.01, 26.52], [-13.32, 1.91, 27.54], [-0.01, 1.93, 29.48], [-1.68, 2.9, 29.68], [-1.67, 4.8, 6.77], [-1.67, 2.88, 7.01], [-1.66, 2.88, 8.95], [-1.67, 4.8, 9.96], [-13.32, 3.84, 10.94], [-0.0, 3.85, 12.85], [-1.67, 4.81, 13.19], [-0.0, 3.85, 15.0], [-1.67, 4.81, 15.34], [-1.67, 4.81, 17.25], [-0.0, 3.85, 18.24], [-0.0, 5.77, 19.24], [-0.0, 5.77, 21.15], [-0.0, 3.85, 21.49], [-11.66, 2.88, 23.3], [-13.32, 3.85, 23.64], [-13.31, 3.85, 25.55], [-1.67, 2.89, 26.53], [-1.65, 4.82, 27.52], [-1.67, 4.81, 29.45], [-3.34, 5.77, 29.69], [-8.2, 4.98, 54.67], [-6.48, 3.01, 53.71], [-8.26, 1.08, 52.57], [-6.06, 4.78, 50.59], [-8.73, 2.82, 49.54], [-6.08, 0.9, 48.49], [-8.29, 4.75, 46.61], [-6.51, 2.82, 45.55], [-8.3, 0.9, 44.5], [-6.07, 4.75, 42.62], [-8.73, 2.82, 41.56], [-6.08, 0.9, 40.51], [-8.29, 4.75, 38.63], [-6.51, 2.82, 37.57], [-8.23, 0.85, 36.48], [-6.02, 4.48, 34.54], [-8.72, 2.73, 33.41], [-6.33, 0.64, 32.54], [-12.64, 4.98, 54.67], [-10.92, 3.01, 53.71], [-12.7, 1.08, 52.57], [-10.5, 4.78, 50.59], [-13.17, 2.82, 49.54], [-10.52, 0.9, 48.49], [-12.73, 4.75, 46.61], [-10.95, 2.82, 45.55], [-12.74, 0.9, 44.5], [-10.51, 4.75, 42.62], [-13.17, 2.82, 41.56], [-10.52, 0.9, 40.51], [-12.73, 4.75, 38.63], [-10.95, 2.82, 37.57], [-12.72, 0.88, 36.52], [-10.48, 4.64, 34.58], [-13.06, 2.68, 33.5], [-10.5, 0.74, 32.5], [-3.76, 4.98, 54.67], [-2.04, 3.01, 53.71], [-3.82, 1.08, 52.57], [-1.62, 4.78, 50.59], [-4.29, 2.82, 49.54], [-1.64, 0.9, 48.49], [-3.85, 4.75, 46.61], [-2.07, 2.82, 45.55], [-3.86, 0.9, 44.5], [-1.63, 4.75, 42.62], [-4.29, 2.82, 41.56], [-1.64, 0.9, 40.51], [-3.85, 4.75, 38.63], [-2.07, 2.82, 37.57], [-3.82, 0.88, 36.51], [-1.62, 4.55, 34.46], [-4.42, 2.61, 33.15], [-1.3, 0.63, 32.38]], "relaxed_positions_A": [[-9.99, 1.92, 6.77], [-9.99, 5.76, 7.01], [-9.99, 5.76, 8.95], [-9.99, 1.92, 9.96], [-8.32, 0.96, 10.94], [-8.33, 0.96, 12.85], [-9.99, 1.92, 13.19], [-8.33, 0.96, 15.0], [-9.99, 1.92, 15.34], [-9.99, 1.92, 17.25], [-8.33, 0.96, 18.24], [-8.33, 2.88, 19.24], [-8.33, 2.88, 21.15], [-8.33, 0.96, 21.49], [-6.66, 0.0, 23.3], [-8.33, 0.96, 23.64], [-8.32, 0.96, 25.56], [-9.99, 0.0, 26.55], [-9.99, 1.92, 27.56], [-9.99, 1.94, 29.5], [-11.67, 2.9, 29.73], [-11.66, 4.8, 6.77], [-11.66, 2.88, 7.01], [-11.65, 2.88, 8.95], [-11.66, 4.8, 9.96], [-9.99, 3.84, 10.94], [-9.99, 3.85, 12.85], [-11.66, 4.81, 13.19], [-9.99, 3.85, 15.0], [-11.66, 4.81, 15.34], [-11.66, 4.81, 17.25], [-9.99, 3.85, 18.24], [-9.99, 5.77, 19.24], [-9.99, 5.77, 21.15], [-9.99, 3.85, 21.49], [-8.33, 2.88, 23.3], [-9.99, 3.85, 23.64], [-9.99, 3.85, 25.56], [-11.66, 2.88, 26.55], [-11.65, 4.82, 27.56], [-11.65, 4.82, 29.49], [-0.0, 5.77, 29.77], [-6.66, 1.92, 6.77], [-6.66, 5.76, 7.01], [-6.66, 5.76, 8.95], [-6.66, 1.92, 9.96], [-4.99, 0.96, 10.94], [-5.0, 0.96, 12.85], [-6.66, 1.92, 13.19], [-5.0, 0.96, 15.0], [-6.66, 1.92, 15.34], [-6.66, 1.92, 17.25], [-5.0, 0.96, 18.24], [-5.0, 2.88, 19.24], [-5.0, 2.88, 21.15], [-5.0, 0.96, 21.49], [-3.33, 0.0, 23.3], [-5.0, 0.96, 23.64], [-5.0, 0.97, 25.55], [-6.66, 0.01, 26.54], [-6.66, 1.93, 27.56], [-6.66, 1.94, 29.51], [-8.32, 2.91, 29.76], [-8.33, 4.8, 6.77], [-8.33, 2.88, 7.01], [-8.32, 2.88, 8.95], [-8.33, 4.8, 9.96], [-6.66, 3.84, 10.94], [-6.66, 3.85, 12.85], [-8.33, 4.81, 13.19], [-6.66, 3.85, 15.0], [-8.33, 4.81, 15.34], [-8.33, 4.81, 17.25], [-6.66, 3.85, 18.24], [-6.66, 5.77, 19.24], [-6.66, 5.77, 21.15], [-6.66, 3.85, 21.49], [-5.0, 2.88, 23.3], [-6.66, 3.85, 23.64], [-6.66, 3.84, 25.55], [-8.33, 2.88, 26.55], [-8.32, 4.81, 27.55], [-8.31, 4.82, 29.48], [-9.97, -0.0, 29.78], [-3.33, 1.92, 6.77], [-3.33, 5.76, 7.01], [-3.33, 5.76, 8.95], [-3.33, 1.92, 9.96], [-1.66, 0.96, 10.94], [-1.67, 0.96, 12.85], [-3.33, 1.92, 13.19], [-1.67, 0.96, 15.0], [-3.33, 1.92, 15.34], [-3.33, 1.92, 17.25], [-1.67, 0.96, 18.24], [-1.67, 2.88, 19.24], [-1.67, 2.88, 21.15], [-1.67, 0.96, 21.49], [0.0, 0.0, 23.3], [-1.67, 0.96, 23.64], [-1.67, 0.97, 25.55], [-3.33, 0.0, 26.53], [-3.34, 1.93, 27.53], [-3.33, 1.92, 29.46], [-4.98, 2.9, 29.73], [-5.0, 4.8, 6.77], [-5.0, 2.88, 7.01], [-4.99, 2.88, 8.95], [-5.0, 4.8, 9.96], [-3.33, 3.84, 10.94], [-3.33, 3.85, 12.85], [-5.0, 4.81, 13.19], [-3.33, 3.85, 15.0], [-5.0, 4.81, 15.34], [-5.0, 4.81, 17.25], [-3.33, 3.85, 18.24], [-3.33, 5.77, 19.24], [-3.33, 5.77, 21.15], [-3.33, 3.85, 21.49], [-1.67, 2.88, 23.3], [-3.33, 3.85, 23.64], [-3.33, 3.85, 25.55], [-5.0, 2.88, 26.53], [-5.0, 4.8, 27.53], [-4.99, 4.81, 29.44], [-6.64, -0.01, 29.74], [-0.0, 1.92, 6.77], [-0.0, 5.76, 7.01], [-13.32, 5.76, 8.95], [0.0, 1.92, 9.96], [-11.66, 0.96, 10.94], [-11.66, 0.96, 12.85], [0.0, 1.92, 13.19], [-11.66, 0.96, 15.0], [-13.32, 1.92, 15.34], [-13.32, 1.92, 17.25], [-11.66, 0.96, 18.24], [-11.66, 2.88, 19.24], [-11.66, 2.88, 21.15], [-11.66, 0.96, 21.49], [-9.99, 0.0, 23.3], [-11.66, 0.96, 23.64], [-11.65, 0.96, 25.56], [-13.32, 0.0, 26.54], [-13.32, 1.92, 27.55], [-0.01, 1.93, 29.49], [-1.68, 2.89, 29.69], [-1.67, 4.8, 6.77], [-1.67, 2.88, 7.01], [-1.66, 2.88, 8.95], [-1.67, 4.8, 9.96], [-13.32, 3.84, 10.94], [0.0, 3.85, 12.85], [-1.67, 4.81, 13.19], [0.0, 3.85, 15.0], [-1.67, 4.81, 15.34], [-1.67, 4.81, 17.25], [0.0, 3.85, 18.24], [0.0, 5.77, 19.24], [0.0, 5.77, 21.15], [0.0, 3.85, 21.49], [-11.66, 2.88, 23.3], [-13.32, 3.85, 23.64], [-13.32, 3.85, 25.56], [-1.66, 2.89, 26.54], [-1.66, 4.82, 27.53], [-1.67, 4.81, 29.46], [-3.34, 5.77, 29.69], [-8.2, 4.89, 54.63], [-6.48, 2.92, 53.67], [-8.26, 0.99, 52.53], [-6.06, 4.69, 50.55], [-8.73, 2.73, 49.5], [-6.08, 0.81, 48.45], [-8.29, 4.66, 46.57], [-6.51, 2.73, 45.51], [-8.3, 0.81, 44.46], [-6.07, 4.66, 42.58], [-8.73, 2.73, 41.52], [-6.08, 0.81, 40.47], [-8.29, 4.66, 38.59], [-6.51, 2.73, 37.53], [-8.27, 0.78, 36.47], [-6.04, 4.54, 34.6], [-8.67, 2.74, 33.49], [-6.24, 0.7, 32.57], [-12.64, 4.89, 54.63], [-10.92, 2.92, 53.67], [-12.7, 0.99, 52.53], [-10.5, 4.69, 50.55], [-13.17, 2.73, 49.5], [-10.52, 0.81, 48.45], [-12.73, 4.66, 46.57], [-10.95, 2.73, 45.51], [-12.75, 0.81, 44.46], [-10.51, 4.66, 42.58], [-13.17, 2.73, 41.52], [-10.52, 0.81, 40.47], [-12.73, 4.66, 38.59], [-10.95, 2.73, 37.53], [-12.74, 0.79, 36.49], [-10.49, 4.63, 34.61], [-13.07, 2.7, 33.56], [-10.46, 0.75, 32.52], [-3.76, 4.89, 54.63], [-2.04, 2.92, 53.67], [-3.82, 0.99, 52.53], [-1.62, 4.69, 50.55], [-4.29, 2.73, 49.5], [-1.64, 0.81, 48.45], [-3.85, 4.66, 46.57], [-2.07, 2.73, 45.51], [-3.86, 0.81, 44.46], [-1.63, 4.66, 42.58], [-4.29, 2.73, 41.52], [-1.64, 0.81, 40.47], [-3.85, 4.66, 38.59], [-2.07, 2.73, 37.53], [-3.85, 0.79, 36.49], [-1.66, 4.55, 34.51], [-4.33, 2.66, 33.33], [-1.31, 0.64, 32.41]], "largest_force_eV_per_A": 0.048}, "notes_on_the_results": {"warnings": ["In r²SCAN's narrower gaps the two crystals' bands overlap, so charge that passes between them may make the offsets too small."]}, "run_times": ["structure search with the learned potential PET-MAD and D3 (222 atoms): 446 s on 16 vCPUs (AMD EPYC).", "r²SCAN+rVV10 potentials and edges of a bulk crystal in our DFT code, 2 runs (3 to 7 atoms): 4 to 5 s each on 16 vCPUs (AMD EPYC).", "HSE06 band edges of a bulk crystal in our DFT code, 2 runs (3 to 7 atoms): 7 to 17 s each on 16 vCPUs (AMD EPYC).", "r²SCAN+rVV10 relaxation of a slab in our DFT code, 3 runs (54 to 222 atoms): 73 to 689 s each on 16 vCPUs (AMD EPYC, Intel Xeon).", "r²SCAN+rVV10 single point of a slab in our DFT code, 3 runs (54 to 222 atoms): 60 to 348 s each on 16 vCPUs (AMD EPYC, Intel Xeon)."]}